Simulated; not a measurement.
{"property": "how strain changes a point defect's energies", "host": "α-Al2O3", "formula": "Al2O3", "defect": "Na on a site of Al", "symbol": "Na_Al", "method": "Plane-wave PAW DFT, in a supercell of 190 sites with one k-point away from Γ, Gaussian smearing of 0.01 eV and no symmetry, at 0 K and without vibrations, dispersion or spin–orbit coupling. Each charge starts from its own lowest site, structure and spin, which a search of many sites, rebonded shapes and random moves had found in r²SCAN and HSE06, without strain. HSE06 relaxed the atoms to 0.005 eV/Å without strain, and to 0.01 at each strain of the series. DD-r²SCAN, r²SCAN and HSEsol each moved the atoms again, without strain. Each method has its own lattice and elastic constants, and its cutoff's middle is 510 eV in HSE06, 570 eV in DD-r²SCAN, 570 eV in r²SCAN and 570 eV in HSEsol. DD-r²SCAN is a dielectric-dependent global hybrid on r²SCAN, whose 32.2% of exact exchange is the inverse of r²SCAN's optical permittivity. G₀W₀ gives only the slope of the host's gap, on r²SCAN's orbitals and lattice and among 4×4×4 k-points. Each relaxed cell was searched for lower electronic states, with an open shell's net spin held. A strained one starts from the unstrained structure and magnetic order, so another form may come lower under strain. Dipoles come from the stress less the perfect supercell's, averaged over the defect's own symmetry. Charged formation energies have Kumagai and Oba's correction, with r²SCAN's static permittivity and its slope in the strain. Their dipoles take the band edge's own slope, in place of the program's estimated offset.", "known_error": "Against measurements, and as a share of their mean size, HSE06 missed the volumes of 12 dopants in Si, Ge, GaAs and diamond by 20% on average, the pressure shifts of 16 levels in Si, Ge, GaAs and InP by 19%, and the traceless dipoles of 6 defects in Si and diamond by 26%, with every clear sign right. Most of those levels' shifts are largely the band's own. No other host was checked, and so no oxide or nitride.", "definitions": "Strain and stress are positive in tension. The conventional cell's a lies along x and its b in the plane of x and y, and tensors are listed as xx, yy, zz, yz, xz and xy. The elastic dipole is minus the formation energy's slope in the strain, with the atoms' chemical potentials fixed. The relaxation volume is that energy's slope in the pressure, where 1 Å³ is 6.24 meV/GPa. It's the crystal's change of volume at a fixed number of sites. An atom's listed neighbours are only its nearest, and may leave out bonds that are over about a tenth longer. A charged defect's values depend on where its electrons go, and have the Fermi level tied to the valence band's top unless they name the conduction band. Where a strain splits either edge, dipoles and slopes take its mean, while the series takes the highest valence state and the lowest conduction one. Under biaxial strain the crystal is a film on the named plane with a free face, and under uniaxial stress a bar along the named direction with free sides, both by linear elasticity. Slopes are for the printed orientation under each equivalent plane or direction. The series takes at each sign the one that lowers the energy most, as if the defect could turn. Each charge is oriented and turned by itself, so the difference of two charges' printed slopes needn't be a level's. The values hold only for the printed form and its copies under the host's symmetry. Any form on an unlike site or along an unlike bond wasn't strained, though it can lie close in energy and have slopes of the other sign.", "notes": ["By the search it can also take the charge +1 and +2, at which it wasn't strained.", "All the methods share a supercell and k-point that needn't have the host's symmetry. Where an unpaired electron has nearly equal orbitals to choose from, that can pick one or turn the dipole.", "r²SCAN has no value for the charge -1, since its spin was shared out differently."], "host_crystal": {"space_group": "R-3c", "a_b_c_Å": {"HSE06": [4.753, 4.753, 12.98], "DD-r²SCAN": [4.719, 4.719, 12.89], "r²SCAN": [4.759, 4.759, 12.996], "HSEsol": [4.73, 4.73, 12.906]}, "volume_per_atom_Å3": {"HSE06": 8.46, "DD-r²SCAN": 8.29, "r²SCAN": 8.5, "HSEsol": 8.34}, "bulk_modulus_GPa": {"HSE06": 258, "DD-r²SCAN": 277, "r²SCAN": 255, "HSEsol": 266}, "elastic_constants_in_HSE06_GPa": {"C11": 500, "C12": 166, "C13": 121, "C14": 21, "C24": -21, "C33": 503, "C44": 150, "C56": 21, "C66": 167}, "band_gap_eV": {"HSE06": 8.17, "DD-r²SCAN": 10.51, "r²SCAN": 7.15, "HSEsol": 8.29}, "gap_under_pressure_meV_per_GPa": {"HSE06": 51.3, "DD-r²SCAN": 50.2, "r²SCAN": 49.6, "HSEsol": 49.6, "G₀W₀": 56.8}, "dipole_to_add_per_unit_charge_for_the_conduction_band_in_HSE06_eV": [17.6, 17.6, 5.3, 0.0, 0.0, 0.0]}, "states": [{"charge": 0, "net_spin_μB": 2, "structure_in_HSE06": {"point_group_within_0.04_Å": "1", "in_words": "One Na has 6 O at 2.04 to 2.24 Å and 4 Al at 2.73 to 2.82 Å, and lies 0.19 Å from a site of Al, which in the perfect crystal has 6 neighbours at a mean 1.91 Å. The host's other largest moves are O by 0.37 Å and O by 0.35 Å. The largest moments, in μB, are 0.59 on O, 0.58 on O, 0.28 on O and 0.26 on O.", "nearest_atoms_Å": ["Na 0.00 0.00 0.00", "O 0.81 1.73 0.71", "O 1.15 -1.61 0.70", "O -1.99 -0.10 0.70", "O -0.77 -1.28 -1.60", "O 1.54 0.03 -1.61", "O -0.75 1.38 -1.60", "Al 0.01 0.06 -2.73", "Al 0.01 2.73 -0.67", "Al -2.34 -1.35 -0.77", "Al 2.40 -1.28 -0.76", "O -3.81 -1.28 0.63", "O 3.08 -2.60 0.63"]}, "Bader_charges_and_volumes_in_HSE06": "Na +0.85 e and 6.3 Å³; the perfect host's Al +2.59 e and 3.1 Å³; the perfect host's O -1.72 e and 12.0 Å³", "elastic_dipole_eV": {"HSE06": [12.5, 17.0, 17.1, 0.3, 0.4, 0.4], "DD-r²SCAN": [13.7, 17.4, 16.7, 0.4, -0.4, 0.8], "r²SCAN": [12.4, 15.2, 14.6, 0.7, 0.4, 0.4], "HSEsol": [12.3, 16.7, 16.7, 0.3, 0.4, 0.3]}, "relaxation_volume_Å3": {"HSE06": 9.7, "DD-r²SCAN": 9.2, "r²SCAN": 8.8, "HSEsol": 9.2}, "slopes_of_the_formation_energy": {"meV_per_%_of_biaxial_strain": {"(0 0 1)": {"HSE06": -213, "DD-r²SCAN": -231, "r²SCAN": -207, "HSEsol": -206}}, "meV_per_%_of_strain_under_uniaxial_stress": {"[1 0 0]": {"HSE06": -45, "DD-r²SCAN": -57, "r²SCAN": -54, "HSEsol": -43}, "[0 1 0]": {"HSE06": -85, "DD-r²SCAN": -84, "r²SCAN": -79, "HSEsol": -85}, "[1 1 0]": {"HSE06": -93, "DD-r²SCAN": -103, "r²SCAN": -87, "HSEsol": -89}}}}, {"charge": -1, "net_spin_μB": 1, "structure_in_HSE06": {"point_group_within_0.04_Å": "1", "in_words": "One Na has 6 O at 2.03 to 2.25 Å and 4 Al at 2.71 to 2.80 Å, and lies 0.18 Å from a site of Al, which in the perfect crystal has 6 neighbours at a mean 1.91 Å. The host's other largest moves are O by 0.37 Å. The largest moments, in μB, are 0.59 on O and 0.26 on O.", "nearest_atoms_Å": ["Na 0.00 0.00 0.00", "O 0.79 1.73 0.72", "O -1.90 -0.11 0.72", "O 1.10 -1.63 0.72", "O -0.81 -1.30 -1.59", "O 1.51 0.00 -1.60", "O -0.78 1.37 -1.60", "Al -0.04 0.03 -2.71", "Al -2.36 -1.30 -0.66", "Al -0.03 2.71 -0.65", "Al 2.36 -1.30 -0.74", "O 3.04 -2.62 0.65"]}, "Bader_charges_and_volumes_in_HSE06": "Na +0.85 e and 6.1 Å³", "elastic_dipole_eV": {"HSE06": [17.5, 18.9, 9.9, 0.3, 0.0, 2.4], "DD-r²SCAN": [18.8, 18.9, 9.7, -0.3, -0.5, 2.3], "HSEsol": [17.2, 18.7, 9.4, 0.4, 0.0, 2.3]}, "relaxation_volume_Å3": {"HSE06": 9.5, "DD-r²SCAN": 9.1, "HSEsol": 9.0}, "relaxation_volume_with_the_Fermi_level_at_the_conduction_band_Å3": {"HSE06": 1.3, "DD-r²SCAN": 1.0, "HSEsol": 1.0}, "slopes_of_the_formation_energy": {"meV_per_%_of_biaxial_strain": {"(0 0 1)": {"HSE06": -316, "DD-r²SCAN": -331, "HSEsol": -312}}, "meV_per_%_of_strain_under_uniaxial_stress": {"[1 0 0]": {"HSE06": -102, "DD-r²SCAN": -117, "HSEsol": -99}, "[0 1 0]": {"HSE06": -89, "DD-r²SCAN": -90, "HSEsol": -89}, "[1 1 0]": {"HSE06": -142, "DD-r²SCAN": -143, "HSEsol": -141}}}}, {"charge": -2, "net_spin_μB": 0, "structure_in_HSE06": {"point_group_within_0.1_Å": "3", "in_words": "One Na has 3 O at 2.03 Å, 3 O at 2.22 Å and 4 Al at 2.69 to 2.76 Å, and lies 0.16 Å from a site of Al, which in the perfect crystal has 6 neighbours at a mean 1.91 Å.", "nearest_atoms_Å": ["Na 0.00 0.00 0.00", "O -0.82 1.71 0.73", "O 1.89 -0.14 0.73", "O -1.07 -1.57 0.73", "O 0.80 -1.32 -1.60", "O -1.54 -0.03 -1.60", "O 0.75 1.35 -1.60", "Al 0.00 0.00 -2.69", "Al -0.01 2.68 -0.64", "Al 2.33 -1.33 -0.64", "Al -2.32 -1.35 -0.64"]}, "Bader_charges_and_volumes_in_HSE06": "Na +0.84 e and 5.9 Å³", "elastic_dipole_eV": {"HSE06": [22.9, 22.9, 3.5, 0.0, 0.0, 0.0], "DD-r²SCAN": [23.5, 23.5, 3.6, 0.0, 0.0, 0.0], "r²SCAN": [22.3, 22.3, 2.7, 0.0, 0.0, 0.0], "HSEsol": [22.6, 22.6, 2.8, 0.0, 0.0, 0.0]}, "relaxation_volume_Å3": {"HSE06": 9.9, "DD-r²SCAN": 9.5, "r²SCAN": 9.6, "HSEsol": 9.4}, "relaxation_volume_with_the_Fermi_level_at_the_conduction_band_Å3": {"HSE06": -6.5, "DD-r²SCAN": -6.6, "r²SCAN": -6.3, "HSEsol": -6.5}, "slopes_of_the_formation_energy": {"meV_per_%_of_biaxial_strain": {"(0 0 1)": {"HSE06": -441, "DD-r²SCAN": -453, "r²SCAN": -432, "HSEsol": -438}}, "meV_per_%_of_strain_under_uniaxial_stress": {"[1 0 0], [0 1 0], [1 1 0]": {"HSE06": -154, "DD-r²SCAN": -160, "r²SCAN": -152, "HSEsol": -154}}}}], "levels": [{"transition": "(0/-1)", "above_the_valence_band_eV": {"HSE06": 1.18, "DD-r²SCAN": 2.16, "HSEsol": 1.14}, "growth_of_its_distance_from_the_valence_band_meV_per_GPa": {"HSE06": -1, "DD-r²SCAN": -1, "HSEsol": -1}, "growth_of_its_distance_from_the_conduction_band_meV_per_GPa": {"HSE06": 53, "DD-r²SCAN": 51, "HSEsol": 51}}, {"transition": "(-1/-2)", "above_the_valence_band_eV": {"HSE06": 1.53, "DD-r²SCAN": 2.54, "HSEsol": 1.49}, "growth_of_its_distance_from_the_valence_band_meV_per_GPa": {"HSE06": 3, "DD-r²SCAN": 3, "HSEsol": 2}, "growth_of_its_distance_from_the_conduction_band_meV_per_GPa": {"HSE06": 48, "DD-r²SCAN": 47, "HSEsol": 47}}], "agreement_of_the_methods": "Each of the defect's volumes and slopes has 3 to 4 methods. Of the 17 that aren't close to zero, they agree on every sign, and their range is a median 6% of the largest size. They agree on the order of the charges' volumes.", "series_in_HSE06": {"hydrostatic_pressure": {"volume_change_%": [-1.5, 0.0, 1.5], "pressure_GPa": [3.99, 0.0, -3.74], "band_gap_eV": [8.369, 8.17, 7.973], "charge_0": {"change_in_formation_energy_meV": [232, 0, -235], "mean_distance_from_Na_to_its_6_nearest_O_Å": [2.136, 2.15, 2.166]}, "charge_-1": {"change_in_formation_energy_meV": [227, 0, -229], "mean_distance_from_Na_to_its_6_nearest_O_Å": [2.123, 2.137, 2.152]}, "charge_-2": {"change_in_formation_energy_meV": [239, 0, -239], "mean_distance_from_Na_to_its_6_nearest_O_Å": [2.112, 2.128, 2.143]}, "(0/-1)_above_the_valence_band_eV": [1.173, 1.178, 1.184], "(-1/-2)_above_the_valence_band_eV": [1.538, 1.526, 1.516]}, "biaxial_strain_on_(0 0 1)": {"strain_%": [-2.0, -1.0, 0.0, 1.0, 2.0], "stress_GPa": [-13.01, -6.29, 0.0, 5.88, 11.37], "volume_change_per_unit_strain": 1.52, "band_gap_eV": [8.594, 8.408, 8.17, 7.843, 7.519], "rise_of_the_valence_top_beyond_its_mean_slope_meV": [222, 88, 0, -2, -6], "charge_0": {"change_in_formation_energy_meV": [391, 204, 0, -220, -456], "mean_distance_from_Na_to_its_6_nearest_O_Å": [2.114, 2.132, 2.15, 2.169, 2.188]}, "charge_-1": {"change_in_formation_energy_meV": [384, 223, 0, -322, -651], "mean_distance_from_Na_to_its_6_nearest_O_Å": [2.101, 2.119, 2.137, 2.157, 2.176]}, "charge_-2": {"change_in_formation_energy_meV": [418, 261, 0, -441, -882], "mean_distance_from_Na_to_its_6_nearest_O_Å": [2.09, 2.108, 2.128, 2.147, 2.167]}, "(0/-1)_above_the_valence_band_eV": [1.172, 1.197, 1.178, 1.077, 0.984], "(-1/-2)_above_the_valence_band_eV": [1.559, 1.564, 1.526, 1.407, 1.295]}, "uniaxial_stress_along_[1 0 0]_unless_another_is_named": {"strain_%": [-1.0, 0.0, 1.0], "stress_GPa": [-4.3, 0.0, 4.23], "volume_change_per_unit_strain": 0.53, "band_gap_eV": [8.242, 8.17, 8.053], "rise_of_the_valence_top_beyond_its_mean_slope_meV": [40, 0, 0], "charge_0": {"direction": ["[1 0 0]", null, "[1 1 0]"], "change_in_formation_energy_meV": [41, 0, -98], "mean_distance_from_Na_to_its_6_nearest_O_Å": [2.144, 2.15, 2.156]}, "charge_-1": {"direction": ["[0 1 0]", null, "[1 1 0]"], "change_in_formation_energy_meV": [47, 0, -145], "mean_distance_from_Na_to_its_6_nearest_O_Å": [2.129, 2.137, 2.144]}, "charge_-2": {"change_in_formation_energy_meV": [72, 0, -157], "mean_distance_from_Na_to_its_6_nearest_O_Å": [2.121, 2.128, 2.134]}, "(0/-1)_above_the_valence_band_eV": [1.184, 1.178, 1.131], "(-1/-2)_above_the_valence_band_eV": [1.551, 1.526, 1.514]}}, "run_times": ["HSE06 relaxation and search for lower states of the perfect supercell, in the DFT code (190 atoms): 35 s on one H200.", "HSE06 relaxation and search for lower states, in the DFT code, 3 runs (190 atoms): 29 to 34 s each on one H200.", "HSE06 relaxations and searches for lower states under strain of the perfect supercell, in the DFT code (190 atoms): 43 s on one H100.", "HSE06 relaxations and searches for lower states under strain of the perfect supercell, in the DFT code, 4 runs (190 atoms): 38 to 74 s each on one H200.", "HSE06 relaxations and searches for lower states under strain, in the DFT code, 3 runs (190 atoms): 128 to 189 s each on one H200.", "DD-r²SCAN relaxation and search for lower states of the perfect supercell, in the DFT code (190 atoms): 36 s on one H200.", "DD-r²SCAN relaxation and search for lower states, in the DFT code, 3 runs (190 atoms): 38 to 50 s each on one H200.", "r²SCAN relaxation and search for lower states of the perfect supercell, in the DFT code (190 atoms): 118 s on 8 vCPUs (AMD EPYC).", "r²SCAN relaxation and search for lower states, in the DFT code, 3 runs (190 atoms): 121 to 681 s each on 8 vCPUs (AMD EPYC).", "HSEsol relaxation and search for lower states of the perfect supercell, in the DFT code (190 atoms): 35 s on one H200.", "HSEsol relaxation and search for lower states, in the DFT code, 3 runs (190 atoms): 34 to 80 s each on one H200."]}